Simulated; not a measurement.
{"material": "P6₃mc CdS(11-20) on Ia-3 Sc₂O₃(100)", "family": "junctions of semiconductors and insulators", "design": {"substrate": "Sc2O3", "film": "CdS", "fit": 1}, "method": "One abrupt interface between two stoichiometric slabs in vacuum, at 0 K, with the film strained to the substrate. Indices are on the axes of each space group's standard setting. Each crystal was relaxed beforehand in r²SCAN+rVV10 in VASP. The learned potential PET-MAD ranked its faces and endings, and with D3 chose the arrangement, and but for magnetic metals and some other magnets set the film's thinning and inner displacements and each slab's far face, which DFT holds as they are. r²SCAN+rVV10 in our DFT code (PAW, 480 eV, dipole correction) relaxed up to 6 Å on each side of the interface, and the same atoms of each slab alone, for up to three pairs of endings. The values are those of the pair with the highest work of separation less the cost of its two cuts, which is the potential's less what the bare slabs gain in DFT. Band edges are those of the unstrained bulk crystals in HSE06, plus any spin–orbit shift from r²SCAN in VASP, lined up by the atoms' potentials in each slab's middle, and followed to the interface along any field there.", "check_against_measurements": {"summary": "The valence offsets were compared with published measurements on 103 pairs, whatever face was measured, and the conduction offsets on 40, many of them derived from measured gaps. They were 0.91 and 0.93 eV off (root mean square). Half of the valence offsets were within 0.38 eV, but 19 missed by over 1 eV, and the worst by 3.9 eV. Sorted afterwards, those with a face that is said to be made neutral by a partly filled plane, or with a warning of a field, did no better than predicting no change, and those with a gap of over 6 eV were about 1.2 eV off. The work and the dipole are unchecked. About a fifth of the library was added after this comparison: most of its magnets, ordered alloys and semimetals, every crystal of over 24 atoms, and those with Pr, Nd or a noble gas.", "properties": {"valence offset": {"bar": "missed, with a mean error in a change of 0.92 eV, against a bar of 0.35 and 1.76 for predicting no change", "least_change_taken_as_resolved": "0.95 eV"}, "conduction offset": {"bar": "missed, with a mean error in a change of 0.70 eV, against a bar of 0.35 and 1.42 for predicting no change", "least_change_taken_as_resolved": "0.95 eV"}}}, "warnings": ["Only those faces of Sc₂O₃ that have small cells were tried, so it may have one of lower energy.", "Nothing tests how far the two crystals would react in time, or whether this interface could be grown. Other faces, endings or oxygen contents can give very different values."], "caution": "Some of these results are doubtful; see the notes after them.", "substrate": {"formula": "Sc2O3", "space_group": "Ia-3", "lattice_lengths_A": [9.841, 9.841, 9.841], "face": "(100)", "cells_in_the_ending": 1, "outer_planes_before_relaxing": "O, Sc₂ at 1.2 Å, Sc₂ at 1.5 Å, O₇ at 2.3 Å (the cut goes through a plane of O₈, and leaves it partly filled, with O)", "on_the_relaxed_bare_face": "each element's outermost atom lies at a depth of 0.0 Å for O and 1.2 Å for Sc", "hse06_gap_eV": 5.69, "r2scan_rvv10_gap_without_spin_orbit_coupling_eV": 4.42, "spin_orbit_coupling_included": false, "bare_ionisation_energy_eV": 6.22, "bare_electron_affinity_eV": 0.53}, "film": {"formula": "CdS", "space_group": "P6_3mc", "lattice_lengths_A": [4.149, 4.149, 6.761], "face": "(11-20)", "cells_in_the_ending": 1, "outer_planes_before_relaxing": "Cd₂S₂, Cd₂S₂ at 2.1 Å", "on_the_relaxed_bare_face": "each element's outermost atom lies at a depth of 0.0 Å for S and 0.6 Å for Cd", "note": "The lattice lengths are the unstrained crystal's, and the bare levels the strained film's.", "hse06_gap_eV": 2.19, "r2scan_rvv10_gap_without_spin_orbit_coupling_eV": 1.59, "spin_orbit_coupling_included": true, "bare_ionisation_energy_eV": 6.67, "bare_electron_affinity_eV": 4.48}, "fit": "2 cells of CdS(11-20) on 1 of Sc₂O₃(100), with [1-10-1] along [001], in 96.9 Å² and 232 atoms; the film is strained by +2.9% and −3.2% in the plane and +0.6% along its normal", "values": {"valence_offset_eV": 1.16, "conduction_offset_eV": -2.33, "work_of_separation_J_per_m2": 1.03, "shortest_distance_across_A": 2.1, "interface_dipole_eV": 1.61, "alignment": "straddling (type I), with the lower conduction edge in CdS and the higher valence edge in CdS"}, "standard_errors": {}, "definitions": {"valence_offset_eV": "The film's valence edge less the substrate's.", "conduction_offset_eV": "The film's conduction edge less the substrate's.", "work_of_separation_J_per_m2": "The energy to part the interface into two relaxed slabs, with the film still strained.", "shortest_distance_across_A": "The shortest distance between an atom of the substrate and one of the film.", "interface_dipole_eV": "How far joining raises the film's levels against the substrate's, from where a common vacuum level puts them."}, "search": ["the learned potential PET-MAD, with D3's dispersion, relaxed 48 placings of 2 pairs of endings, and has a work of separation of 1.10 J/m² for this one", "Sc₂O₃ ends, before relaxing and in one cell of its face, in O, Sc₂ at 1.2 Å, Sc₂ at 1.5 Å, O₇ at 2.3 Å (the cut goes through a plane of O₈, and leaves it partly filled, with O)", "CdS ends, before relaxing and in one cell of its face, in Cd₂S₂, Cd₂S₂ at 2.1 Å"], "other_endings": ["in the same DFT with Sc₂O₃ ending in O₂, Sc₂ at 1.2 Å, Sc₂ at 1.5 Å, O₆ at 2.3 Å (the cut goes through a plane of O₈, and leaves it partly filled, with O₂), which ranks 0.11 J/m² behind: valence offset +2.08 eV, conduction offset −1.41 eV, dipole +0.85 eV and work of separation 0.81 J/m², with a bare ionisation energy of 7.90 eV for Sc₂O₃ and Cd–O nearest across (its joined cell's furthest atom, of Cd, moved 1.03 Å)"], "bonding": "shortest distance across 2.10 Å (Cd–O, the film's atom first); contacts within 1.17 times their covalent radii and 0.7 Å of both atoms' shortest: Cd–O 4.1 per nm² at 2.10–2.44 Å, S–Sc 4.1 per nm² at 2.72–3.04 Å, Cd–Sc 2.1 per nm² at 3.36–3.46 Å", "structure": {"cell_A": [[9.841, 0.0, 0.0], [0.0, 9.841, 0.0], [0.0, 0.0, 51.84]], "symbols": "O Sc Sc Sc Sc O O O O O O O O O O O Sc Sc Sc Sc Sc Sc Sc Sc O O O O O O O O O O O O Sc Sc Sc Sc Sc Sc Sc Sc O O O O O O O O O O O O Sc Sc Sc Sc Sc Sc Sc Sc O O O O O O O O O O O O Sc Sc Sc Sc Sc Sc Sc Sc O O O O O O O O O O O O Sc Sc Sc Sc Sc Sc Sc Sc O O O O O O O O O O O O Sc Sc Sc Sc Sc Sc Sc Sc O O O O O O O O O O O O Sc Sc Sc Sc Sc Sc Sc Sc O O O O O O O O O O O Sc Sc Sc Sc O Cd Cd S S Cd Cd S S Cd Cd S S Cd Cd S S Cd Cd S S Cd Cd S S Cd Cd S S Cd Cd S S Cd Cd S S Cd Cd S S Cd Cd S S Cd Cd S S Cd Cd S S Cd Cd S S Cd Cd S S Cd Cd S S Cd Cd S S Cd Cd S S", "substrate_atoms": 160, "positions_from_the_learned_potential_A": [[8.39, 6.14, 6.52], [4.57, 7.18, 7.71], [9.37, 7.32, 7.69], [2.41, 0.12, 8.04], [7.64, 4.93, 7.9], [1.34, 8.16, 8.24], [8.88, 3.5, 8.59], [6.15, 6.56, 8.51], [3.66, 1.53, 8.53], [3.5, 5.94, 8.62], [8.45, 8.69, 8.68], [6.58, 0.97, 8.72], [6.22, 3.91, 8.98], [1.18, 1.06, 9.14], [8.75, 6.11, 9.18], [3.91, 8.7, 8.74], [7.35, 7.49, 9.99], [7.42, 2.4, 9.69], [2.57, 2.32, 10.02], [2.43, 7.29, 9.92], [5.1, 0.45, 9.73], [9.69, 4.53, 10.08], [9.76, 9.53, 9.97], [5.03, 5.15, 9.93], [8.8, 1.18, 10.9], [3.89, 3.72, 10.87], [5.93, 8.7, 10.87], [1.1, 6.07, 10.84], [3.43, 1.04, 11.23], [1.53, 8.73, 11.15], [6.45, 6.02, 11.22], [8.31, 3.84, 11.28], [3.75, 6.43, 11.29], [6.11, 1.56, 11.3], [8.65, 8.36, 11.38], [1.2, 3.4, 11.2], [2.49, 4.91, 12.02], [7.33, 0.06, 12.03], [9.48, 2.44, 12.38], [0.35, 7.39, 12.38], [5.26, 7.39, 12.36], [4.62, 2.43, 12.38], [7.37, 4.92, 12.74], [2.47, 9.83, 12.72], [6.09, 3.4, 13.43], [3.75, 8.32, 13.43], [1.17, 1.52, 13.43], [8.67, 6.44, 13.43], [6.44, 8.78, 13.54], [8.32, 1.07, 13.54], [3.4, 3.85, 13.54], [1.52, 5.99, 13.54], [1.07, 8.67, 13.89], [5.99, 6.09, 13.89], [3.85, 1.17, 13.89], [8.78, 3.75, 13.89], [2.46, 2.46, 14.83], [2.46, 7.38, 14.83], [7.38, 7.38, 14.83], [7.38, 2.46, 14.83], [0.0, 5.27, 14.83], [4.92, 9.49, 14.83], [4.92, 4.57, 14.83], [0.0, 0.35, 14.83], [3.85, 6.09, 15.77], [8.78, 8.67, 15.77], [1.07, 3.75, 15.77], [5.99, 1.17, 15.77], [8.32, 5.99, 16.12], [6.44, 3.85, 16.12], [1.52, 1.07, 16.12], [3.4, 8.78, 16.12], [8.67, 1.52, 16.22], [1.17, 6.44, 16.22], [3.75, 3.4, 16.22], [6.09, 8.32, 16.22], [7.38, 0.0, 16.94], [2.46, 4.92, 16.94], [4.57, 7.38, 17.29], [5.27, 2.46, 17.29], [0.35, 2.46, 17.29], [9.49, 7.38, 17.29], [2.46, 0.0, 17.64], [7.38, 4.92, 17.64], [1.17, 8.32, 18.35], [8.67, 3.4, 18.35], [6.09, 6.44, 18.35], [3.75, 1.52, 18.35], [1.52, 3.85, 18.46], [3.4, 5.99, 18.46], [8.32, 8.78, 18.46], [6.44, 1.07, 18.46], [5.99, 3.75, 18.81], [1.07, 1.17, 18.81], [8.78, 6.09, 18.81], [3.85, 8.67, 18.81], [7.38, 7.38, 19.75], [7.38, 2.46, 19.75], [2.46, 2.46, 19.75], [2.46, 7.38, 19.75], [4.92, 0.35, 19.75], [0.0, 4.57, 19.75], [0.0, 9.49, 19.75], [4.92, 5.27, 19.75], [8.78, 1.17, 20.69], [3.85, 3.75, 20.69], [5.99, 8.67, 20.69], [1.07, 6.09, 20.69], [3.4, 1.07, 21.04], [1.52, 8.78, 21.04], [6.44, 5.99, 21.04], [8.32, 3.85, 21.04], [3.75, 6.44, 21.14], [6.09, 1.52, 21.14], [8.67, 8.32, 21.14], [1.17, 3.4, 21.14], [2.47, 4.91, 21.83], [7.37, 0.02, 21.86], [9.48, 2.47, 22.2], [0.35, 7.4, 22.21], [5.24, 7.4, 22.21], [4.58, 2.45, 22.2], [7.38, 4.95, 22.57], [2.5, 9.79, 22.56], [6.1, 3.45, 23.21], [3.75, 8.3, 23.3], [1.18, 1.49, 23.22], [8.67, 6.47, 23.43], [6.39, 8.82, 23.37], [8.31, 1.11, 23.36], [3.39, 3.81, 23.33], [1.5, 5.98, 23.31], [1.04, 8.68, 23.69], [5.99, 6.13, 23.71], [3.9, 1.13, 23.73], [8.77, 3.79, 23.73], [2.49, 2.38, 24.57], [2.46, 7.37, 24.76], [7.27, 7.55, 24.61], [7.35, 2.54, 24.64], [0.13, 5.32, 24.57], [4.81, 9.41, 24.86], [4.89, 4.63, 24.62], [0.01, 0.36, 24.6], [3.7, 5.93, 25.48], [8.68, 8.81, 25.43], [1.11, 3.75, 25.45], [6.01, 1.17, 25.73], [6.35, 3.85, 25.89], [1.42, 1.15, 25.98], [3.23, 8.81, 25.88], [8.6, 1.71, 26.07], [1.12, 6.36, 26.01], [3.69, 3.27, 25.98], [6.2, 8.37, 26.08], [7.48, 9.81, 26.59], [2.41, 4.92, 26.65], [5.21, 2.62, 26.9], [0.4, 2.55, 26.88], [1.51, 3.71, 28.1], [6.88, 4.04, 44.7], [3.34, 2.67, 44.71], [3.97, 0.37, 45.32], [4.59, 4.68, 45.31], [4.42, 5.99, 43.18], [5.29, 0.2, 43.19], [1.41, 2.82, 43.09], [7.03, 2.11, 43.09], [6.91, 3.53, 40.99], [2.83, 2.69, 40.99], [3.85, 0.36, 41.06], [4.59, 4.55, 41.06], [4.44, 5.95, 38.95], [5.24, 0.22, 38.95], [1.35, 2.82, 38.95], [7.05, 2.05, 38.95], [6.9, 3.49, 36.86], [2.78, 2.68, 36.87], [3.81, 0.36, 36.87], [4.59, 4.51, 36.86], [4.44, 5.95, 34.78], [5.24, 0.22, 34.78], [1.35, 2.82, 34.78], [7.05, 2.05, 34.78], [7.08, 3.63, 32.82], [3.02, 2.68, 32.93], [3.79, 0.28, 32.71], [4.69, 4.57, 32.67], [4.34, 6.17, 30.67], [5.31, 0.24, 30.71], [1.25, 2.86, 31.12], [7.11, 2.09, 30.72], [6.98, 4.12, 29.31], [2.99, 2.66, 29.39], [4.18, 0.68, 28.51], [4.62, 4.55, 28.71], [1.96, 8.96, 44.7], [8.26, 7.59, 44.71], [8.89, 5.29, 45.32], [9.51, 9.6, 45.31], [9.34, 1.07, 43.18], [0.37, 5.12, 43.19], [6.33, 7.74, 43.09], [2.11, 7.03, 43.09], [1.99, 8.45, 40.99], [7.75, 7.61, 40.99], [8.77, 5.28, 41.06], [9.51, 9.47, 41.06], [9.36, 1.03, 38.95], [0.32, 5.14, 38.95], [6.27, 7.74, 38.95], [2.13, 6.97, 38.95], [1.98, 8.41, 36.86], [7.7, 7.6, 36.87], [8.73, 5.28, 36.87], [9.51, 9.43, 36.86], [9.36, 1.03, 34.78], [0.32, 5.14, 34.78], [6.27, 7.74, 34.78], [2.13, 6.97, 34.78], [1.95, 8.23, 32.56], [7.77, 7.49, 32.78], [8.93, 5.3, 32.52], [9.52, 9.35, 32.75], [9.42, 1.02, 30.77], [0.7, 5.06, 30.0], [6.36, 7.78, 30.64], [2.11, 7.18, 30.25], [2.06, 9.34, 27.55], [8.29, 7.54, 29.07], [8.73, 5.33, 28.17], [9.51, 9.64, 28.53]], "relaxed_positions_A": [[8.39, 6.14, 6.52], [4.57, 7.18, 7.71], [9.37, 7.32, 7.69], [2.41, 0.12, 8.04], [7.64, 4.93, 7.9], [1.34, 8.16, 8.24], [8.88, 3.5, 8.59], [6.15, 6.56, 8.51], [3.66, 1.53, 8.53], [3.5, 5.94, 8.62], [8.45, 8.69, 8.68], [6.58, 0.97, 8.72], [6.22, 3.91, 8.98], [1.18, 1.06, 9.14], [8.75, 6.11, 9.18], [3.91, 8.7, 8.74], [7.35, 7.49, 9.99], [7.42, 2.4, 9.69], [2.57, 2.32, 10.02], [2.43, 7.29, 9.92], [5.1, 0.45, 9.73], [9.69, 4.53, 10.08], [9.76, 9.53, 9.97], [5.03, 5.15, 9.93], [8.8, 1.18, 10.9], [3.89, 3.72, 10.87], [5.93, 8.7, 10.87], [1.1, 6.07, 10.84], [3.43, 1.04, 11.23], [1.53, 8.73, 11.15], [6.45, 6.02, 11.22], [8.31, 3.84, 11.28], [3.75, 6.43, 11.29], [6.11, 1.56, 11.3], [8.65, 8.36, 11.38], [1.2, 3.4, 11.2], [2.49, 4.91, 12.02], [7.33, 0.06, 12.03], [9.48, 2.44, 12.38], [0.35, 7.39, 12.38], [5.26, 7.39, 12.36], [4.62, 2.43, 12.38], [7.37, 4.92, 12.74], [2.47, 9.83, 12.72], [6.09, 3.4, 13.43], [3.75, 8.32, 13.43], [1.17, 1.52, 13.43], [8.67, 6.44, 13.43], [6.44, 8.78, 13.54], [8.32, 1.07, 13.54], [3.4, 3.85, 13.54], [1.52, 5.99, 13.54], [1.07, 8.67, 13.89], [5.99, 6.09, 13.89], [3.85, 1.17, 13.89], [8.78, 3.75, 13.89], [2.46, 2.46, 14.83], [2.46, 7.38, 14.83], [7.38, 7.38, 14.83], [7.38, 2.46, 14.83], [0.0, 5.27, 14.83], [4.92, 9.49, 14.83], [4.92, 4.57, 14.83], [0.0, 0.35, 14.83], [3.85, 6.09, 15.77], [8.78, 8.67, 15.77], [1.07, 3.75, 15.77], [5.99, 1.17, 15.77], [8.32, 5.99, 16.12], [6.44, 3.85, 16.12], [1.52, 1.07, 16.12], [3.4, 8.78, 16.12], [8.67, 1.52, 16.22], [1.17, 6.44, 16.22], [3.75, 3.4, 16.22], [6.09, 8.32, 16.22], [7.38, 0.0, 16.94], [2.46, 4.92, 16.94], [4.57, 7.38, 17.29], [5.27, 2.46, 17.29], [0.35, 2.46, 17.29], [9.49, 7.38, 17.29], [2.46, 0.0, 17.64], [7.38, 4.92, 17.64], [1.17, 8.32, 18.35], [8.67, 3.4, 18.35], [6.09, 6.44, 18.35], [3.75, 1.52, 18.35], [1.52, 3.85, 18.46], [3.4, 5.99, 18.46], [8.32, 8.78, 18.46], [6.44, 1.07, 18.46], [5.99, 3.75, 18.81], [1.07, 1.17, 18.81], [8.78, 6.09, 18.81], [3.85, 8.67, 18.81], [7.38, 7.38, 19.75], [7.38, 2.46, 19.75], [2.46, 2.46, 19.75], [2.46, 7.38, 19.75], [4.92, 0.35, 19.75], [0.0, 4.57, 19.75], [0.0, 9.49, 19.75], [4.92, 5.27, 19.75], [8.78, 1.17, 20.69], [3.85, 3.75, 20.69], [5.99, 8.67, 20.69], [1.07, 6.09, 20.69], [3.4, 1.07, 21.04], [1.52, 8.78, 21.04], [6.44, 5.99, 21.04], [8.32, 3.85, 21.04], [3.75, 6.44, 21.14], [6.09, 1.52, 21.14], [8.67, 8.32, 21.14], [1.17, 3.4, 21.14], [2.47, 4.91, 21.83], [7.37, 0.02, 21.85], [9.48, 2.47, 22.2], [0.35, 7.41, 22.21], [5.24, 7.4, 22.2], [4.57, 2.45, 22.2], [7.38, 4.95, 22.57], [2.5, 9.79, 22.56], [6.1, 3.44, 23.21], [3.75, 8.3, 23.3], [1.18, 1.5, 23.22], [8.67, 6.47, 23.43], [6.4, 8.82, 23.37], [8.31, 1.11, 23.37], [3.39, 3.82, 23.34], [1.51, 5.99, 23.31], [1.04, 8.68, 23.69], [5.99, 6.13, 23.71], [3.9, 1.14, 23.73], [8.77, 3.79, 23.73], [2.49, 2.39, 24.56], [2.46, 7.37, 24.76], [7.27, 7.55, 24.62], [7.36, 2.54, 24.63], [0.14, 5.32, 24.57], [4.82, 9.42, 24.85], [4.9, 4.63, 24.62], [0.01, 0.36, 24.6], [3.68, 5.93, 25.48], [8.67, 8.82, 25.43], [1.12, 3.76, 25.46], [6.01, 1.17, 25.71], [6.36, 3.85, 25.9], [1.42, 1.15, 25.98], [3.24, 8.81, 25.88], [8.6, 1.71, 26.08], [1.11, 6.36, 26.02], [3.7, 3.27, 25.98], [6.2, 8.37, 26.1], [7.48, 9.81, 26.6], [2.4, 4.92, 26.65], [5.22, 2.62, 26.89], [0.4, 2.56, 26.88], [1.52, 3.71, 28.11], [6.89, 4.04, 44.73], [3.35, 2.66, 44.73], [3.98, 0.36, 45.35], [4.59, 4.67, 45.34], [4.43, 5.99, 43.21], [5.3, 0.2, 43.22], [1.41, 2.81, 43.12], [7.04, 2.1, 43.12], [6.92, 3.52, 41.01], [2.84, 2.68, 41.02], [3.85, 0.36, 41.09], [4.59, 4.54, 41.09], [4.44, 5.94, 38.98], [5.25, 0.21, 38.98], [1.36, 2.81, 38.98], [7.05, 2.04, 38.98], [6.91, 3.48, 36.89], [2.79, 2.67, 36.9], [3.82, 0.35, 36.9], [4.59, 4.5, 36.89], [4.44, 5.94, 34.81], [5.25, 0.21, 34.81], [1.36, 2.81, 34.81], [7.05, 2.04, 34.81], [7.08, 3.61, 32.82], [3.02, 2.68, 32.93], [3.8, 0.27, 32.74], [4.69, 4.57, 32.69], [4.34, 6.16, 30.68], [5.31, 0.25, 30.73], [1.26, 2.83, 31.13], [7.12, 2.08, 30.73], [6.96, 4.14, 29.34], [3.0, 2.66, 29.38], [4.21, 0.68, 28.52], [4.6, 4.56, 28.71], [1.97, 8.96, 44.73], [8.27, 7.58, 44.73], [8.9, 5.28, 45.35], [9.51, 9.59, 45.34], [9.35, 1.07, 43.21], [0.37, 5.12, 43.22], [6.33, 7.73, 43.12], [2.12, 7.02, 43.12], [2.0, 8.44, 41.01], [7.76, 7.6, 41.02], [8.77, 5.28, 41.09], [9.51, 9.46, 41.09], [9.37, 1.02, 38.98], [0.33, 5.13, 38.98], [6.28, 7.73, 38.98], [2.13, 6.96, 38.98], [1.98, 8.4, 36.89], [7.71, 7.59, 36.9], [8.74, 5.27, 36.9], [9.51, 9.42, 36.89], [9.37, 1.02, 34.81], [0.33, 5.13, 34.81], [6.28, 7.73, 34.81], [2.13, 6.96, 34.81], [1.95, 8.23, 32.58], [7.76, 7.49, 32.79], [8.93, 5.29, 32.55], [9.51, 9.34, 32.79], [9.42, 0.99, 30.78], [0.71, 5.04, 30.0], [6.36, 7.77, 30.66], [2.1, 7.17, 30.28], [2.07, 9.37, 27.53], [8.29, 7.53, 29.07], [8.73, 5.31, 28.19], [9.5, 9.64, 28.53]], "largest_force_eV_per_A": 0.071}, "notes_on_the_results": {"warnings": ["Sc₂O₃'s bare levels, and so the dipole, are those of its partly filled plane, and may be far from a real surface's. So may the line-up, where the crystals hardly bond.", "The joined cell has rearranged, moving an atom of Cd in CdS by 1.4 Å, and another search could end elsewhere."]}, "run_times": ["structure search with the learned potential PET-MAD and D3 (232 atoms): 578 s on 16 vCPUs (Intel Xeon).", "r²SCAN+rVV10 potentials and edges of a bulk crystal in our DFT code, 2 runs (4 to 40 atoms): 5 to 10 s each on 16 vCPUs (Intel Xeon).", "HSE06 band edges of a bulk crystal in our DFT code (40 atoms): 41 s on 60 vCPUs (AMD EPYC).", "HSE06 band edges of a bulk crystal in our DFT code (4 atoms): 23 s on 16 vCPUs (Intel Xeon).", "r²SCAN+rVV10 relaxation of a slab in our DFT code, 5 runs (72 to 232 atoms): 40 to 601 s each on 16 vCPUs (AMD EPYC).", "r²SCAN+rVV10 single point of a slab in our DFT code, 5 runs (72 to 232 atoms): 26 to 210 s each on 16 vCPUs (AMD EPYC, Intel Xeon)."]}